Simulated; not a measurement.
{"formula": "ScInGe", "space_group": "Cmcm", "property": "orbital make-up of the electronic states", "method": {"name": "r²SCAN, with Löwdin's projections of the states", "program": "our DFT code", "known_error": "In our tests on 61 crystals, our DFT code and VASP agreed within 0.05 eV on a centre and 1 point on a share nine times in ten, but another choice of orbitals often changes a share by 10 to 60% of itself, and typically moves a centre by 0.1 eV, or by 0.3 for an early metal's d and 0.7 for a metal's p."}, "notes": ["Our DFT code projects the states on free atoms' orbitals, made orthogonal by Löwdin's method, and our own script averages over energy, so counts and shares are approximate.", "A shell's centre is the mean energy of the middle 80% of its filled states, over all its element's atoms, and its marks are the means around their 10% and 90% points. Its count includes its share of the bonds, so a formally empty shell has one too.", "Energies are from the Fermi level, and states are counted down to −17 eV. A shell may have gaps between its marks, so its centre is a mean and needn't be a level. Weight in a distant band can pull a mark far out, and the centre too.", "Densities of states are of both spins, and are converged to about 5%, except beside narrow peaks and in dips. Those at the Fermi level are averaged over about 0.1 eV, so beside a steep edge they take in its tail.", "The rest of the states lies in shells that aren't named, such as most elements' outer s, or in no orbital, as between the atoms. Most metals' empty p shells aren't projected on, so their neighbours' counts and shares take in part of that weight.", "The d shell of Sc is wide enough to take in part of the neighbours' states, so its weight in the filled states and at the Fermi level can be too high.", "These states are calculated without spin–orbit coupling, which would split In 5p."], "values": {"filled_shells": {"Sc 3d": {"electrons_per_atom": 1.9, "centre_eV": -1.9, "lower_mark_eV": -6.1, "upper_mark_eV": -0.4}, "In 5s": {"electrons_per_atom": 1.1, "centre_eV": -6.03, "lower_mark_eV": -10.2, "upper_mark_eV": -1.5}, "In 5p": {"electrons_per_atom": 2.1, "centre_eV": -4.18, "lower_mark_eV": -9.5, "upper_mark_eV": -1.2}, "Ge 4s": {"electrons_per_atom": 1.4, "centre_eV": -8.47, "lower_mark_eV": -10.4, "upper_mark_eV": -4.2}, "Ge 4p": {"electrons_per_atom": 3.1, "centre_eV": -2.72, "lower_mark_eV": -6.1, "upper_mark_eV": -0.7}}, "states_at_the_fermi_level_per_eV_per_atom": 0.33, "mean_states_per_eV_per_atom_in_ranges_from_the_fermi_level": {"−1.5 to 0 eV": 0.5, "−0.3 to 0 eV": 0.4, "0 to 0.3 eV": 0.26, "0 to 1.5 eV": 0.53}, "shares_at_the_fermi_level_percent": {"Sc 3d": 48, "Ge 4p": 28, "In 5p": 9, "In 5s": 9, "Ge 4s": 1, "the rest": 5}, "states_at_the_fermi_level_per_eV_per_atom_of_its_element": {"Sc 3d": 0.47, "In 5s": 0.086, "In 5p": 0.089, "Ge 4s": 0.013, "Ge 4p": 0.28}}, "structure": {"cell": {"a": 4.173, "b": 10.431, "c": 5.734}, "sites": [["Sc", "4c", 0, 0.3206, 0.25], ["In", "4a", 0, 0, 0], ["Ge", "4c", 0, 0.6428, 0.25]], "relaxed_in": "r²SCAN", "starting_structure": "a guess, made by putting other elements into a known structure and scaling its cell"}, "ground_state": {"method": "r²SCAN", "program": "our DFT code", "energy_above_hull_meV_per_atom": 133, "magnetic_order": "none"}, "notes_on_the_results": {"notes": ["Within 1.5 eV of the Fermi level the density of states, per eV and atom and averaged over about 0.1 eV, is highest (1.17) at the upper end of that range. Within 1.5 eV of the Fermi level it is lowest (0.24) at +0.20 eV."]}, "run_times": {"this_property": ["Our DFT code, r²SCAN single point with density of states (6 atoms, 486 k-points, 3,468-point k-mesh for the density of states): 29 s on 16 vCPUs (Intel Xeon)."]}}